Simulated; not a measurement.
{"film": "amorphous Ga₂O₃", "defect": "one H in an oxygen vacancy", "series": "Single H atoms in oxygen vacancies in amorphous Ga₂O₃, from site to site", "method": "Plane-wave PAW DFT in our DFT code, at the one k-point (¼, ¼, ¼) and at the film's own fixed lattice. r²SCAN found the structures, with the middle of a smooth cutoff at 330 eV in the searches and then at 540 eV. HSE06, DD-PBE0 and HISS are single points at those structures, at 510 eV. DD-PBE0 has 1/ε∞ = 0.307 of exact exchange, by the film's calculated ε∞, and HISS is a double range-separated hybrid. An even number of electrons was relaxed without spin, and then tested for a lower magnetic state in r²SCAN, but in the hybrids only at saddles with a narrow gap. \"HSE06, relaxed\" is no single point, but has each structure converged again in HSE06. At each charge DFT relaxed starting structures about the site, and for a full shell that stayed there a learned potential proposed more. The lowest form at the site was taken, which needn't be the lowest in the cell. Where hops were searched, it then settled, step by step, into any lower minimum that it reaches with its electrons kept, either over less than 0.2 eV or, if that minimum is no hop away, by a way no higher than its lowest hop. Values are for the settled form unless they say otherwise. Only forms with the H on metal were searched, and a hydroxyl beside trapped electrons may lie lower. Further electrons count as the defect's if a metal within 4.2 Å of the H has a good share of them, so their trap may be a new bond beside it. Some starts at −1 moved metals or an O by 1 to 3 Å to make room for one, and how fast such a form arises is unknown. The learned potential followed up only the first round of those starts, and only where that gave a new or lower form. A hop moves an O or H by over 1.5 Å to another site, or changes what an H is bonded to. It keeps any trapped electrons at every minimum and saddle on its way, and in r²SCAN has a barrier back of at least 0.15 eV. Its barrier is r²SCAN's highest saddle over the start, with no zero-point energy or correction for images. Where it has several, those within 0.1 eV of that one were tested too, and some lower ones, as where its prefactor is large. Its rate adds the waiting time over any of them that lengthens the wait by a quarter or more in some method. An untested one may still be the slowest. A rate is along that one way, and counts no time in any minimum but the start. A hop's end may fall further. A single hop may be undone, so these aren't the activation energies of diffusion. Climbing-image nudged elastic bands (NEBs) ran towards the likeliest neighbouring minima. A saddle was sought at each hump, and any that converged was relaxed down both sides, until saddles, or NEBs with no hump, joined the two ends, or a few rounds had run. The lowest hops found are given, with each sort of end in turn. Rates are from harmonic transition-state theory with quantum modes and no thermal expansion, times Skodje and Truhlar's tunnelling factor for a parabolic barrier. A prefactor is one saddle's rate divided by exp(−barrier/kT), so it includes the zero-point energy, which the barrier leaves out. Every method's rate has r²SCAN's prefactor, in which any other mode within 15 cm⁻¹ of zero counts as 15. The modes are the whole cell's, at the lower cutoff. Structures and charges are r²SCAN's. In, Ga and Zn count as bonded to O within 2.65, 2.35 and 2.5 Å, and to H within 2.45, 2.2 and 2.25. A bond to O is broken or made if it passes that by 0.15 Å on both sides. Coordinates are in Å from the O, the vacant site, the H or the middle of two H.", "film's_making": "The film is modelled by 8 cubic, periodic and stoichiometric cells of 180 atoms, with no surface and no hydrogen of their own. A learned potential cooled each from a melt, at 10 K/ps from 1,900 to 700 K, at no pressure. r²SCAN relaxed the cells to zero pressure, though a cube keeps a shear stress of about 1 GPa, and aged them: it put a vacancy (neutral, and +2) or a proton at each O, or a hydride beside each metal atom, relaxed, undid that and relaxed again, and kept any form that was over 0.04 eV lower with no O–O or metal–metal bond. A wider search can still find lower ones. A sputtered or ALD film isn't made so, and its structure may differ.", "known_errors": "At 34 sites r²SCAN's search was repeated with twice the effort and another seed. Of their 50 lowest barriers, 37 stayed within 0.05 eV. The rest moved by a median of 24%, and three several-fold, mostly as the defect began in another form. At the full cutoff and with opposite finite differences, 12 hops' r²SCAN prefactors moved by 0.08 of a decade (root mean square; 20%), but the harmonic approximation itself wasn't tested. Converged again in cells eight times as large, in r²SCAN at the lower cutoff, 61 barriers moved by 0.10 eV (root mean square; 12% of their mean), and most where the defect rearranges the film widely. Nine more had saddles whose filled level lay over r²SCAN's conduction edge or within 0.3 eV of it, and at least four of those ionised. Even with their electrons kept at the defect, the nine fell by 25% on average (17% in HSE06 at those structures), and two by over 75%. At the same structures, 31 r²SCAN barriers differed in VASP by 0.05 eV (root mean square; 6%). Against the RPA at the same structures, 36 barriers of defects with H were on average 12% lower in r²SCAN, and 7 to 8% in HSE06 and DD-PBE0, while HISS's scattered by 12%. For 24 of bare vacancies, the root mean square difference was 5% in HSE06 and DD-PBE0, 10% in r²SCAN and 14% in HISS.", "lab_check": "We found no measured barrier or rate that is known to be this defect's, so these values are unchecked. Models of films' anneals and transistors' drift that were built on like calculations have missed their tests against measurements.", "cell": {"atoms": "Ga72 O108", "side_Å": 12.74, "film's_density_g/cm³": 5.26}, "site": "cell 3, site 104 (Ga3), an O that was chosen at random, apart from its cell's others", "charges": [{"charge": "+1", "start": {"vacant_O_site_in_the_perfect_film": {"its_metals_(and_how_many_O_each_has)": "Ga at 1.81 Å (5 O), Ga at 1.87 Å (5 O), Ga at 1.92 Å (5 O)", "Bader_charge_e": -1.32, "electron's_potential_energy_over_the_mean_at_O_eV": -0.03}, "hydrogen_is": "H on metal", "hydrogen": [{"nearest_O_Å": 2.445, "its_metals": "Ga at 1.62 Å (4 O), Ga at 2.04 Å (4 O), Ga at 2.18 Å (4 O)", "Bader_charge_e": -0.49}]}, "search": "36 relaxations at neighbouring places, 24 NEBs and 27 saddles", "hops": [{"hop": "from H on metal to a hydroxyl", "saddles_on_the_way": 1, "H_moves_Å": [2.39], "film's_change": {"furthest_move": "Ga by 0.84 Å", "move_over_0.5_Å": "1 Ga", "bonds_broken": "3 Ga–O", "bonds_made": "2 Ga–O"}, "saddle": {"its_unstable_mode_moves_most": "H", "hydrogen": [{"nearest_O_Å": 1.32, "next_O_Å": 2.57, "between_those_O_Å": 2.71, "nearest_O's_metals": "Ga at 1.88 Å (4 O), Ga at 1.89 Å (4 O)", "its_metals": "Ga at 1.90 Å (4 O), Ga at 2.11 Å (4 O), Ga at 2.16 Å (4 O)", "Bader_charge_e": 0.02}], "atoms_within_3.5_Å_of_the_moving_H_xyz": "H 0.00 0.00 0.00; O 0.11 1.24 0.44; Ga -0.66 -1.51 -0.94; Ga 1.33 -1.28 1.02; Ga -1.49 0.80 1.34; Ga 0.19 2.16 -1.20; O 0.32 -0.51 2.49; O -0.21 0.92 -2.52; O 1.18 -2.60 -0.34; O 2.81 -0.28 0.57; O -2.64 1.25 -0.04; O -2.32 -0.83 -1.75; O -2.26 -0.82 2.03; O 0.29 -1.65 -2.66; O 2.08 2.07 -1.50; Ga 3.11 0.54 -1.06; Ga -0.95 -1.96 2.71", "imaginary_wavenumber_cm⁻¹": 1204}, "end": {"hydrogen_is": "a hydroxyl", "hydrogen": [{"nearest_O_Å": 0.972, "next_O_Å": 2.02, "between_those_O_Å": 2.97, "nearest_O's_metals": "Ga at 1.92 Å (4 O), Ga at 2.02 Å (5 O)", "Bader_charge_e": 0.59}], "trapped_electrons": {"of_the_highest_filled_level": "Ga with 4 O has 23% (and gains 0.76 e), Ga with 4 O has 14% (and gains 0.45 e)", "closest_of_those_metals": "Ga–Ga at 2.55 Å, against 2.93 in the perfect film"}}, "end_over_the_start_eV": {"r²SCAN": 0.54, "HSE06": 0.42, "DD-PBE0": 0.41, "HISS": 0.45, "HSE06, relaxed": 0.42}, "barrier_eV": {"r²SCAN": 1.38, "HSE06": 1.31, "DD-PBE0": 1.32, "HISS": 1.37, "HSE06, relaxed": 1.31}, "barrier's_range_across_methods": {"eV": 0.07, "percent_of_their_mean": 5}, "zero-point_change_eV": -0.01, "rates": {"100 °C": {"prefactor_THz": 3.3, "log10_of_the_rate_per_second": {"r²SCAN": -6.1, "HSE06": -5.1, "DD-PBE0": -5.3, "HISS": -6.0, "HSE06, relaxed": -5.2}, "range_in_decades": 0.9, "H's_rate_over_D's": 3.5}, "250 °C": {"prefactor_THz": 1.5, "log10_of_the_rate_per_second": {"r²SCAN": -1.1, "HSE06": -0.4, "DD-PBE0": -0.5, "HISS": -1.0, "HSE06, relaxed": -0.4}, "range_in_decades": 0.7, "H's_rate_over_D's": 2.1}, "400 °C": {"prefactor_THz": 1.1, "log10_of_the_rate_per_second": {"r²SCAN": 1.7, "HSE06": 2.3, "DD-PBE0": 2.2, "HISS": 1.8, "HSE06, relaxed": 2.3}, "range_in_decades": 0.5, "H's_rate_over_D's": 1.8}}}, {"hop": "from H on metal to a hydroxyl", "saddles_on_the_way": 1, "H_moves_Å": [1.74], "film's_change": {"furthest_move": "O by 0.50 Å", "bonds_broken": "2 Ga–O", "bonds_made": "1 Ga–O"}, "saddle": {"its_unstable_mode_moves_most": "H", "hydrogen": [{"nearest_O_Å": 1.409, "next_O_Å": 2.52, "between_those_O_Å": 2.78, "nearest_O's_metals": "Ga at 1.88 Å (4 O), Ga at 2.06 Å (5 O), Ga at 2.17 Å (6 O)", "its_metals": "Ga at 1.71 Å (4 O)", "Bader_charge_e": 0.0}], "atoms_within_3.5_Å_of_the_moving_H_xyz": "H 0.00 0.00 0.00; O -0.01 0.82 -1.14; Ga -0.53 -1.62 -0.08; Ga 0.48 2.32 -0.14; O -2.20 -0.87 -0.87; O 0.35 -1.69 -1.87; O 0.49 1.85 1.71; Ga -1.11 0.84 2.25; Ga 1.49 -1.24 1.88; O -2.29 1.25 0.87; Ga -1.69 0.32 -2.23; O 1.26 -2.54 0.53; Ga 1.28 -0.04 -2.66; O 2.73 -0.80 -1.45; O 2.34 2.13 -0.56; O 2.95 -0.25 1.43; Ga 3.25 0.50 -0.23; O 0.44 -0.43 3.31", "imaginary_wavenumber_cm⁻¹": 1251}, "end": {"hydrogen_is": "a hydroxyl", "hydrogen": [{"nearest_O_Å": 0.977, "next_O_Å": 2.31, "between_those_O_Å": 2.75, "nearest_O's_metals": "Ga at 1.94 Å (4 O), Ga at 2.16 Å (5 O), Ga at 2.34 Å (6 O)", "Bader_charge_e": 0.52}], "trapped_electrons": {"of_the_highest_filled_level": "Ga with 4 O has 19% (and gains 0.76 e), Ga with 4 O has 13% (and gains 0.43 e)", "closest_of_those_metals": "Ga–Ga at 2.57 Å, against 2.93 in the perfect film"}}, "end_over_the_start_eV": {"r²SCAN": 0.63, "HSE06": 0.6, "DD-PBE0": 0.66, "HISS": 0.8}, "barrier_eV": {"r²SCAN": 1.38, "HSE06": 1.48, "DD-PBE0": 1.57, "HISS": 1.74, "HSE06, relaxed": 1.48}, "barrier's_range_across_methods": {"eV": 0.36, "percent_of_their_mean": 23}, "zero-point_change_eV": -0.08, "rates": {"100 °C": {"prefactor_THz": 72.0, "log10_of_the_rate_per_second": {"r²SCAN": -4.8, "HSE06": -6.1, "DD-PBE0": -7.4, "HISS": -9.6, "HSE06, relaxed": -6.2}, "range_in_decades": 4.8, "H's_rate_over_D's": 3.5}, "250 °C": {"prefactor_THz": 23.0, "log10_of_the_rate_per_second": {"r²SCAN": 0.1, "HSE06": -0.9, "DD-PBE0": -1.8, "HISS": -3.4, "HSE06, relaxed": -0.9}, "range_in_decades": 3.4, "H's_rate_over_D's": 2.1}, "400 °C": {"prefactor_THz": 15.0, "log10_of_the_rate_per_second": {"r²SCAN": 2.8, "HSE06": 2.1, "DD-PBE0": 1.4, "HISS": 0.2, "HSE06, relaxed": 2.1}, "range_in_decades": 2.7, "H's_rate_over_D's": 1.8}}, "notes": ["At the end, relaxing in HSE06 led to another structure, with a move of 1.1 Å, so that has no value."]}, {"hop": "H moves among the metals", "saddles_on_the_way": 2, "H_moves_Å": [4.72], "film's_change": {"furthest_move": "Ga by 0.97 Å", "move_over_0.5_Å": "1 Ga and 5 O", "bonds_broken": "6 Ga–O", "bonds_made": "2 Ga–O"}, "saddle": {"its_unstable_mode_moves_most": "H", "hydrogen": [{"nearest_O_Å": 2.268, "its_metals": "Ga at 1.58 Å (4 O)", "Bader_charge_e": -0.38}], "atoms_within_3.5_Å_of_the_moving_H_xyz": "H 0.00 0.00 0.00; Ga 0.84 0.24 1.32; O 1.51 -1.60 0.54; O -0.32 1.89 1.25; Ga 0.42 -2.14 -0.83; O -1.98 0.16 -1.48; O 0.34 -1.03 -2.31; Ga 1.12 0.71 -2.47; Ga -2.18 1.75 1.26; O 2.26 1.66 1.27; O -1.13 -2.87 -0.14; O 2.66 0.35 -1.58; Ga -1.81 2.13 -1.81; O 1.12 -0.30 3.13; O -0.43 1.54 -2.96; Ga 0.50 3.33 0.35; Ga -1.42 -0.84 -3.02; O -3.27 0.19 1.21", "imaginary_wavenumber_cm⁻¹": 306}, "end": {"hydrogen_is": "H on metal", "hydrogen": [{"nearest_O_Å": 2.505, "its_metals": "Ga at 1.55 Å (3 O)", "Bader_charge_e": -0.38}]}, "end_over_the_start_eV": {"r²SCAN": 0.68, "HSE06": 0.62, "DD-PBE0": 0.56, "HISS": 0.42, "HSE06, relaxed": 0.62}, "barrier_eV": {"r²SCAN": 1.91, "HSE06": 1.88, "DD-PBE0": 1.85, "HISS": 1.78, "HSE06, relaxed": 1.88}, "barrier's_range_across_methods": {"eV": 0.13, "percent_of_their_mean": 7}, "zero-point_change_eV": 0.02, "rates": {"100 °C": {"prefactor_THz": 41.0, "log10_of_the_rate_per_second": {"r²SCAN": -12.2, "HSE06": -11.8, "DD-PBE0": -11.4, "HISS": -10.4, "HSE06, relaxed": -11.8}, "range_in_decades": 1.8, "H's_rate_over_D's": 1.3}, "250 °C": {"prefactor_THz": 52.0, "log10_of_the_rate_per_second": {"r²SCAN": -4.7, "HSE06": -4.4, "DD-PBE0": -4.1, "HISS": -3.4, "HSE06, relaxed": -4.4}, "range_in_decades": 1.3, "H's_rate_over_D's": 1.3}, "400 °C": {"prefactor_THz": 58.0, "log10_of_the_rate_per_second": {"r²SCAN": -0.5, "HSE06": -0.3, "DD-PBE0": -0.1, "HISS": 0.4, "HSE06, relaxed": -0.3}, "range_in_decades": 1.0, "H's_rate_over_D's": 1.3}}}]}], "note_on_the_runs": "A run of rough relaxations has up to four, with the time of all and the steps of the longest.", "run_times": ["rough r²SCAN relaxations of a search, in our DFT code, 9 runs (180 atoms): 337 to 596 s each on 8 vCPUs (AMD EPYC).", "rough r²SCAN bands, with their saddles and descents, in our DFT code, 24 runs (180 atoms): 295 to 1,889 s each on 8 vCPUs (AMD EPYC, Intel Xeon).", "r²SCAN saddle search and single point, in our DFT code, 3 runs (180 atoms): 246 to 354 s each on 8 vCPUs (AMD EPYC).", "single points in HSE06, DD-PBE0, HISS, with the search for lower states, in our DFT code, 6 runs (180 atoms): 42 to 69 s each on one H200.", "HSE06 saddle search and single point, in our DFT code, 3 runs (180 atoms): 30 to 32 s each on one H200.", "r²SCAN relaxation and single point, in our DFT code, 3 runs (180 atoms): 287 to 326 s each on 8 vCPUs (AMD EPYC).", "HSE06 relaxation and single point, in our DFT code, 3 runs (180 atoms): 19 to 31 s each on one H200.", "the whole cell's rough r²SCAN force constants, by finite differences, in our DFT code, 4 runs (180 atoms): 161 to 209 s each on one H200."]}